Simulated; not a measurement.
{"series": "Wet etching by HF₂⁻, with 3 further water molecules: Si–OH, with H or SiH₃ on the centre", "what_changes": "the number of SiH₃ groups on the centre", "about": "These values are gathered from the members' own records, and the series may have further members that aren't given here. A pair of members is compared in the methods that have both. The methods disagree on it if two put it in opposite orders, each by more than any stated margin, and it's otherwise too close to tell if one is within that margin. Signs are counted likewise. A percentage is null where the mean size is within the margin. Agreement between methods doesn't show that they're right.", "quantities": [{"quantity": "the free-energy barrier at 25 °C, in kJ/mol, as the largest rise from the separate reactants, their complex or an intermediate", "methods_and_checks": ["Each cluster is a free molecule, whose name gives the bond that breaks after a dash, or as atoms 1 and 2 of its SMILES, and one step's rate isn't a film's etch rate. The functionals' values are def2-TZVPD single points by PySCF 2.15.1, in SMD water unless another continuum is named, on B3LYP-D4's structures, which a learned potential proposed, and with B3LYP-D4's vibrations. Any CCSD(T) is Psi4 1.11's DLPNO, with MP2's correction to the basis limit and ωB97M-V's solvation. The separate reactants are the cluster alone, and the etchant with its waters, each at 1 mol/L but for water, which is pure. Every method's barrier is along the path whose top is the lowest found by ωB97M-V, though it may start from a minimum beside that path, and every method's highest free energy is on that same path, which needn't be the lowest by the other methods. These calculations missed their check against measurements. ωB97M-V's barriers are 13 kJ/mol (17%) off on average for molecules in water, and order 49 of 53 clearly different pairs rightly, but its differences are about as far off as the measured ones are large. Against films' etch rates it's 27 kJ/mol (30%) off for Si, Ge and their compounds, and 44 (54%) too low for metals' oxides. It orders only 24 of 35 clear pairs of films rightly, and wrongly makes nitride faster than silica in dilute HF, and Ge slower than Si in H₂O₂."], "members": [{"member": "SiH₂(SiH₃)–OH", "note": "Associative.", "ωB97M-V": 64.5, "PBE0-D3(BJ)": 64.5, "r²SCAN-D4": 54.3, "LC-ωPBE-D3(BJ)": 70.8, "CCSD(T)": 74.5}, {"member": "SiH(SiH₃)₂–OH", "note": "Associative.", "ωB97M-V": 61.0, "PBE0-D3(BJ)": 62.8, "r²SCAN-D4": 50.7, "LC-ωPBE-D3(BJ)": 69.0, "CCSD(T)": 76.3, "ωB97M-V in C-PCM": 56.5}, {"member": "Si(SiH₃)₃–OH", "note": "Associative.", "ωB97M-V": 62.7, "PBE0-D3(BJ)": 65.7, "r²SCAN-D4": 56.0, "LC-ωPBE-D3(BJ)": 71.7, "ωB97M-V in C-PCM": 57.9}]}, {"quantity": "the path's highest free energy above the separate reactants at 25 °C, in kJ/mol", "methods_and_checks": ["Each cluster is a free molecule, whose name gives the bond that breaks after a dash, or as atoms 1 and 2 of its SMILES, and one step's rate isn't a film's etch rate. The functionals' values are def2-TZVPD single points by PySCF 2.15.1, in SMD water unless another continuum is named, on B3LYP-D4's structures, which a learned potential proposed, and with B3LYP-D4's vibrations. Any CCSD(T) is Psi4 1.11's DLPNO, with MP2's correction to the basis limit and ωB97M-V's solvation. The separate reactants are the cluster alone, and the etchant with its waters, each at 1 mol/L but for water, which is pure. Every method's barrier is along the path whose top is the lowest found by ωB97M-V, though it may start from a minimum beside that path, and every method's highest free energy is on that same path, which needn't be the lowest by the other methods. These calculations missed their check against measurements. ωB97M-V's barriers are 13 kJ/mol (17%) off on average for molecules in water, and order 49 of 53 clearly different pairs rightly, but its differences are about as far off as the measured ones are large. Against films' etch rates it's 27 kJ/mol (30%) off for Si, Ge and their compounds, and 44 (54%) too low for metals' oxides. It orders only 24 of 35 clear pairs of films rightly, and wrongly makes nitride faster than silica in dilute HF, and Ge slower than Si in H₂O₂."], "members": [{"member": "SiH₂(SiH₃)–OH", "ωB97M-V": 64.5, "PBE0-D3(BJ)": 64.5, "r²SCAN-D4": 54.3, "LC-ωPBE-D3(BJ)": 70.8, "CCSD(T)": 74.5}, {"member": "SiH(SiH₃)₂–OH", "ωB97M-V": 61.0, "PBE0-D3(BJ)": 62.8, "r²SCAN-D4": 50.7, "LC-ωPBE-D3(BJ)": 69.0, "CCSD(T)": 76.3, "ωB97M-V in C-PCM": 56.5}, {"member": "Si(SiH₃)₃–OH", "ωB97M-V": 62.7, "PBE0-D3(BJ)": 65.7, "r²SCAN-D4": 56.0, "LC-ωPBE-D3(BJ)": 71.7, "ωB97M-V in C-PCM": 57.9}]}]}